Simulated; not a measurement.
{"material": "Cmcm LaRh(010) on Cmcm AgCuS(010)", "family": "metals on semiconductors and insulators", "design": {"substrate": "AgCuS", "film": "LaRh", "fit": 1}, "method": "One abrupt interface between two stoichiometric slabs in vacuum, at 0 K, with the film strained to the substrate. Indices are on the axes of each space group's standard setting. Each crystal was relaxed beforehand in r²SCAN+rVV10 in VASP. The learned potential PET-MAD ranked its faces and endings, and with D3 chose the arrangement, and but for magnetic metals and some other magnets set the film's thinning and inner displacements and each slab's far face, which DFT holds as they are. r²SCAN+rVV10 in our DFT code (PAW, 480 eV, dipole correction) relaxed up to 6 Å on each side of the interface, and the same atoms of each slab alone, for up to three pairs of endings. The values are those of the pair with the highest work of separation less the cost of its two cuts, which is the potential's less what the bare slabs gain in DFT. Band edges are those of the unstrained bulk crystals in HSE06, plus any spin–orbit shift from r²SCAN in VASP, lined up by the atoms' potentials in each slab's middle, and followed to the interface along any field there.", "check_against_measurements": {"summary": "The barriers were compared with published measurements on 249 pairs, whatever face was measured and with a pair's two barriers related by its measured gap, and were 0.45 eV off for electrons and 0.53 for holes (root mean square), with the largest misses on wide gaps. Their differences between two substrates under one metal beat predicting none, though for electrons only narrowly without the gaps of over 5 eV, but those between two metals on one substrate didn't: they were 0.44 eV off against 0.38, though 70% of those measured at 0.2 eV or more had the right sign. The works were compared with those of 62 pairs, mostly from liquid drops on ceramics or glass and then raised by 28% (the median by which the solid metals' calculated surface energies exceed their liquids' measured surface tensions), and were 0.76 J/m² too high on average, most of all on nitrides, SiC and diamond, and their differences were worse than predicting none (1.04 against 0.54 J/m²). The dipole is unchecked. Where two metals' barriers were calculated to differ by 0.65 eV or more, the measured difference was typically a third of that, so a ranking of metals is the calculation's, and may not hold in real contacts. The 25 electron barriers that were calculated at 0.6 eV or less, with 1.5 eV or more for holes, were 0.5 eV too low on average. About a fifth of the library was added after this comparison: most of its magnets, ordered alloys and semimetals, every crystal of over 24 atoms, and those with Pr, Nd or a noble gas. Eleven electron barriers with those metals, seven of them Cr's, were then 0.77 eV off, or 0.43 without Cr on BN, which was 2.2 eV too low. Three more were stopped unfinished.", "properties": {"electron barrier": {"bar": "missed, with an error in a change of substrate of 0.63 eV, against a bar of 0.40 and 1.31 for predicting no change", "least_change_taken_as_resolved": "0.65 eV"}, "hole barrier": {"bar": "missed, with an error in a change of substrate of 0.80 eV, against a bar of 0.40 and 1.71 for predicting no change", "least_change_taken_as_resolved": "0.8 eV"}}, "failed": {"a barrier's change between two metals on one substrate": "an error of 0.44 eV, against a bar of 0.40 and 0.38 for predicting no change", "work of separation": "an error in a change of 1.04 J/m², against a bar of 0.45 and 0.54 for predicting no change"}}, "known_limit": "Against measurements of liquid metals on crystals with a gap, this method's works of separation did worse than predicting no change. They are those of ideal, clean faces, and can be many times the measured ones, above all on diamond, SiC and nitrides.", "warnings": ["Nothing tests how far the two crystals would react in time, or whether this interface could be grown. Other faces, endings or oxygen contents can give very different values."], "caution": "Some of these results are doubtful; see the notes after them.", "substrate": {"formula": "AgCuS", "space_group": "Cmcm", "lattice_lengths_A": [3.934, 6.718, 8.112], "face": "(010)", "cells_in_the_ending": 1, "outer_planes_before_relaxing": "S, Ag₂Cu at 1.3 Å, Cu at 1.6 Å, S at 2.7 Å", "on_the_relaxed_bare_face": "each element's outermost atom lies at a depth of 0.0 Å for S, 1.0 Å for Cu and 1.4 Å for Ag", "hse06_gap_eV": 1.13, "r2scan_rvv10_gap_without_spin_orbit_coupling_eV": 0.47, "spin_orbit_coupling_included": true, "bare_ionisation_energy_eV": 5.73, "bare_electron_affinity_eV": 4.61}, "film": {"formula": "LaRh", "space_group": "Cmcm", "lattice_lengths_A": [3.966, 11.513, 4.098], "face": "(010)", "cells_in_the_ending": 1, "outer_planes_before_relaxing": "La, Rh at 0.6 Å, Rh at 2.6 Å", "on_the_relaxed_bare_face": "each element's outermost atom lies at a depth of 0.0 Å for La and 0.6 Å for Rh", "note": "The lattice lengths are the unstrained crystal's, and the bare levels the strained film's.", "bare_work_function_eV": 2.82}, "fit": "2 cells of LaRh(010) on 1 of AgCuS(010), with [100] along [100], in 31.9 Å² and 58 atoms; the film is strained by −0.8% and −1.0% in the plane and +1.6% along its normal", "values": {"electron_barrier_eV": 0.48, "hole_barrier_eV": 0.65, "work_of_separation_J_per_m2": 1.93, "shortest_distance_across_A": 2.39, "interface_dipole_eV": -2.26}, "standard_errors": {"electron_barrier_eV": 0.2, "hole_barrier_eV": 0.2, "interface_dipole_eV": 0.2}, "definitions": {"electron_barrier_eV": "The substrate's conduction edge less the Fermi level.", "hole_barrier_eV": "The Fermi level less the substrate's valence edge.", "work_of_separation_J_per_m2": "The energy to part the interface into two relaxed slabs, with the film still strained.", "shortest_distance_across_A": "The shortest distance between an atom of the substrate and one of the film.", "interface_dipole_eV": "How far joining raises the film's levels against the substrate's, from where a common vacuum level puts them.", "standard_errors": "Rough allowances for tied endings, a field in a slab, charge in r²SCAN's bands or a semimetal's gap on the k-mesh. They aren't statistical, and leave out the method's own error."}, "search": ["the learned potential PET-MAD, with D3's dispersion, relaxed 32 placings, and has a work of separation of 2.21 J/m² for this one", "AgCuS ends, before relaxing and in one cell of its face, in S, Ag₂Cu at 1.3 Å, Cu at 1.6 Å, S at 2.7 Å", "LaRh ends, before relaxing and in one cell of its face, in La, Rh at 0.6 Å, Rh at 2.6 Å"], "other_endings": [], "bonding": "shortest distance across 2.39 Å (Rh–S, the film's atom first); contacts within 1.17 times their covalent radii and 0.7 Å of both atoms' shortest: Rh–S 3.1 per nm² at 2.39 Å, Rh–Ag 3.1 per nm² at 2.63 Å, La–Cu 6.3 per nm² at 3.20–3.39 Å, La–Ag 6.3 per nm² at 3.31 Å", "structure": {"cell_A": [[3.934, 0.0, 0.0], [0.0, 8.112, 0.0], [0.0, 0.0, 48.0]], "symbols": "S Cu Ag Ag Cu S S Cu Ag Ag Cu S S Cu Ag Ag Cu S S Cu Ag Ag Cu S S Cu Ag Ag Cu S S Cu Ag Ag Cu S S Cu Ag Ag Cu S La Rh Rh La La Rh Rh La La Rh Rh La La Rh Rh La", "substrate_atoms": 42, "positions_from_the_learned_potential_A": [[0.01, 6.08, 7.36], [1.98, 6.08, 8.42], [0.01, 4.11, 8.78], [0.01, 8.04, 8.78], [1.97, 2.01, 9.31], [0.0, 2.03, 10.07], [1.97, 6.08, 10.76], [0.01, 6.08, 11.84], [1.97, 4.08, 12.16], [1.97, 8.08, 12.18], [3.93, 2.02, 12.39], [1.97, 2.03, 13.48], [3.93, 6.08, 14.12], [1.97, 6.08, 15.2], [0.0, 4.06, 15.48], [0.0, 0.0, 15.48], [1.97, 2.03, 15.76], [0.0, 2.03, 16.84], [1.97, 6.08, 17.48], [0.0, 6.08, 18.56], [1.97, 4.06, 18.84], [1.97, 0.0, 18.84], [0.0, 2.03, 19.12], [1.97, 2.03, 20.2], [0.0, 6.08, 20.84], [1.97, 6.08, 21.92], [0.0, 4.06, 22.2], [0.0, 0.0, 22.2], [1.97, 2.03, 22.47], [0.0, 2.03, 23.56], [1.97, 6.08, 24.2], [3.93, 5.92, 25.29], [1.97, 3.83, 25.21], [1.97, 7.92, 25.82], [3.93, 1.85, 25.85], [1.97, 1.98, 26.94], [0.01, 5.19, 27.45], [1.98, 6.0, 27.99], [0.01, 5.56, 29.9], [0.01, 7.88, 28.04], [1.98, 1.42, 29.09], [0.01, 1.59, 30.26], [0.01, 1.48, 40.64], [1.97, 7.56, 40.06], [1.99, 1.48, 38.02], [0.01, 7.56, 37.49], [1.98, 1.48, 34.98], [0.01, 7.52, 34.45], [0.01, 1.41, 32.64], [1.98, 7.57, 31.66], [0.01, 5.54, 40.64], [1.97, 3.5, 40.06], [1.99, 5.53, 38.02], [0.01, 3.51, 37.49], [1.98, 5.53, 34.96], [0.02, 3.52, 34.42], [0.01, 5.55, 32.5], [1.98, 3.54, 31.72]], "relaxed_positions_A": [[0.01, 6.08, 7.36], [1.98, 6.08, 8.42], [0.01, 4.11, 8.78], [0.01, 8.04, 8.78], [1.97, 2.01, 9.31], [0.0, 2.03, 10.07], [1.97, 6.08, 10.76], [0.01, 6.08, 11.84], [1.97, 4.08, 12.16], [1.97, 8.08, 12.18], [3.93, 2.02, 12.39], [1.97, 2.03, 13.48], [3.93, 6.08, 14.12], [1.97, 6.08, 15.2], [0.0, 4.06, 15.48], [0.0, 0.0, 15.48], [1.97, 2.03, 15.76], [0.0, 2.03, 16.84], [1.97, 6.08, 17.48], [0.0, 6.08, 18.56], [1.97, 4.06, 18.84], [1.97, 0.0, 18.84], [0.0, 2.03, 19.12], [1.97, 2.03, 20.2], [0.0, 6.08, 20.84], [1.97, 6.08, 21.92], [0.0, 4.06, 22.2], [0.0, 0.0, 22.2], [1.97, 2.03, 22.47], [0.0, 2.03, 23.56], [1.97, 6.08, 24.2], [3.93, 5.93, 25.28], [1.97, 3.88, 25.32], [1.97, 7.88, 25.87], [3.94, 1.85, 25.84], [1.97, 1.97, 26.91], [0.01, 5.12, 27.4], [1.98, 5.94, 28.04], [0.01, 5.58, 29.9], [0.01, 7.8, 28.17], [1.98, 1.36, 29.08], [0.01, 1.59, 30.22], [0.01, 1.48, 40.78], [1.97, 7.56, 40.2], [1.98, 1.48, 38.17], [0.01, 7.57, 37.63], [1.98, 1.47, 35.06], [0.01, 7.55, 34.44], [0.01, 1.46, 32.61], [1.98, 7.58, 31.66], [0.01, 5.54, 40.78], [1.97, 3.51, 40.2], [1.98, 5.54, 38.17], [0.01, 3.51, 37.63], [1.98, 5.54, 35.03], [0.01, 3.52, 34.41], [0.01, 5.54, 32.53], [1.98, 3.52, 31.69]], "largest_force_eV_per_A": 0.039}, "notes_on_the_results": {"warnings": ["The Fermi level has reached r²SCAN's own valence band, whose carriers hold it back, so the barriers are less sure. The edges are read just behind the relaxed atoms.", "The joined cell has rearranged, moving an atom of Ag in AgCuS by 1.8 Å, and another search could end elsewhere.", "The crystals have begun to react or mix, and the values include that. These atoms have lost at least half of their shortest bonds to their own crystal, and are bonded to the other: 1 Ag of AgCuS (from S to Rh)."]}, "run_times": ["structure search with the learned potential PET-MAD and D3 (58 atoms): 123 s on 16 vCPUs (AMD EPYC).", "r²SCAN+rVV10 potentials and edges of a bulk crystal in our DFT code (6 atoms): 9 s on 16 vCPUs (AMD EPYC).", "HSE06 band edges of a bulk crystal in our DFT code (6 atoms): 13 s on 16 vCPUs (AMD EPYC).", "r²SCAN+rVV10 relaxation of a slab in our DFT code, 2 runs (42 to 58 atoms): 56 to 212 s each on 16 vCPUs (Intel Xeon).", "r²SCAN+rVV10 single point of a slab in our DFT code, 3 runs (16 to 58 atoms): 27 to 211 s each on 16 vCPUs (Intel Xeon).", "r²SCAN+rVV10 relaxation of a slab in our DFT code (16 atoms): 71 s on 16 vCPUs (Intel Xeon)."]}